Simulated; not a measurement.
{"formula": "Sc2SnSe4", "space_group": "C2/m", "property": "orbital make-up of the electronic states", "method": {"name": "r²SCAN+rVV10, with Löwdin's projections of the states", "program": "our DFT code", "known_error": "In our tests on 61 crystals, our DFT code and VASP agreed within 0.05 eV on a centre and 1 point on a share nine times in ten, but another choice of orbitals often changes a share by 10 to 60% of itself, and typically moves a centre by 0.1 eV, or by 0.3 for an early metal's d and 0.7 for a metal's p."}, "notes": ["Our DFT code projects the states on free atoms' orbitals, made orthogonal by Löwdin's method, and our own script averages over energy, so counts and shares are approximate.", "A shell's centre is the mean energy of the middle 80% of its filled states, over all its element's atoms, and its marks are the means around their 10% and 90% points. Its count includes its share of the bonds, so a formally empty shell has one too.", "Energies are from the valence-band top, and states are counted down to −17 eV. A shell may have gaps between its marks, so its centre is a mean and needn't be a level. Weight in a distant band can pull a mark far out, and the centre too.", "The shares of the highest filled and the lowest empty state are means over any states that are degenerate with them. Those within 0.3 eV can differ, since a flatter band nearby can outweigh that state.", "The rest of the states lies in shells that aren't named, such as most elements' outer s, or in no orbital, as between the atoms. Most metals' empty p shells aren't projected on, so their neighbours' counts and shares take in part of that weight.", "The d shell of Sc is wide enough to take in part of the neighbours' states, so its weight in the filled states can be too high.", "These states are calculated without spin–orbit coupling, which would split Se 4p and Sn 5p."], "caution": "The crystal's structure or ground state is in some doubt; see the notes after the results.", "values": {"filled_shells": {"Sc 3d": {"electrons_per_atom": 1.6, "centre_eV": null, "lower_mark_eV": null, "upper_mark_eV": -1.7}, "Sn 5s": {"electrons_per_atom": 1.9, "centre_eV": -6.03, "lower_mark_eV": -9.0, "upper_mark_eV": -1.1}, "Sn 5p": {"electrons_per_atom": 1.6, "centre_eV": null, "lower_mark_eV": null, "upper_mark_eV": -2.7}, "Se 4p": {"electrons_per_atom": 4.7, "centre_eV": -3.09, "lower_mark_eV": -4.9, "upper_mark_eV": -1.6}}, "shares_within_0.3_eV_of_the_valence_band_top_percent": {"Se 4p": 63, "Sn 5s": 20, "Sc 3d": 12, "Sn 5p": 2, "the rest": 3}, "shares_within_0.3_eV_of_the_conduction_band_bottom_percent": {"Sc 3d": 68, "Sn 5p": 21, "Se 4p": 6, "the rest": 6}, "shares_of_the_highest_filled_state_percent": {"Se 4p": 60, "Sc 3d": 19, "Sn 5s": 18, "the rest": 3}, "shares_of_the_lowest_empty_state_percent": {"Sc 3d": 65, "Sn 5p": 24, "Se 4p": 5, "the rest": 6}}, "structure": {"cell": {"a": 15.247, "b": 3.919, "c": 6.708, "beta": 114.23}, "sites": [["Sc", "4i", 0.2625, 0, 0.2759], ["Sn", "2a", 0, 0, 0], ["Se", "4i", 0.1352, 0, 0.4682], ["Se", "4i", 0.3539, 0, 0.0081]], "relaxed_in": "r²SCAN+rVV10", "starting_structure": "a guess, made by putting other elements into a known structure and scaling its cell"}, "ground_state": {"method": "r²SCAN+rVV10", "program": "our DFT code", "energy_above_hull_meV_per_atom": 64, "magnetic_order": "none"}, "notes_on_the_results": {"notes": ["Part of Sc 3d lies far down, among the s bands, which pull its lower mark down to −9.2 eV, and can pull its centre too, which comes out at −3.21 eV, so neither is given as a value.", "Part of Sn 5p lies far down, among the s bands, which pull its lower mark down to −13.3 eV, and can pull its centre too, which comes out at −5.13 eV, so neither is given as a value.", "The remaining notes are on the crystal's structure and ground state.", "Another structure of this formula, one built by analogy in space group Pnma, lies 31 meV per atom below the crystal.", "In r²SCAN+rVV10, a gap as narrow as this crystal's is often half the real one, or less."]}, "run_times": {"this_property": ["Our DFT code, r²SCAN+rVV10 single point with density of states (7 atoms, 320 k-points, 2,025-point k-mesh for the density of states): 33 s on 16 vCPUs (AMD EPYC)."]}}